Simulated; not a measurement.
{"material": "Cmcm TaB(010) on I4₁/amd ScPO₄(110)", "family": "metals on semiconductors and insulators", "design": {"substrate": "ScPO4", "film": "TaB", "fit": 1}, "method": "One abrupt interface between two stoichiometric slabs in vacuum, at 0 K, with the film strained to the substrate. Indices are on the axes of each space group's standard setting. Each crystal was relaxed beforehand in r²SCAN+rVV10 in VASP. The learned potential PET-MAD ranked its faces and endings, and with D3 chose the arrangement, and but for magnetic metals and some other magnets set the film's thinning and inner displacements and each slab's far face, which DFT holds as they are. r²SCAN+rVV10 in our DFT code (PAW, 480 eV, dipole correction) relaxed up to 6 Å on each side of the interface, and the same atoms of each slab alone, for up to three pairs of endings. The values are those of the pair with the highest work of separation less the cost of its two cuts, which is the potential's less what the bare slabs gain in DFT. Band edges are those of the unstrained bulk crystals in HSE06, plus any spin–orbit shift from r²SCAN in VASP, lined up by the atoms' potentials in each slab's middle, and followed to the interface along any field there.", "check_against_measurements": {"summary": "The barriers were compared with published measurements on 249 pairs, whatever face was measured and with a pair's two barriers related by its measured gap, and were 0.45 eV off for electrons and 0.53 for holes (root mean square), with the largest misses on wide gaps. Their differences between two substrates under one metal beat predicting none, though for electrons only narrowly without the gaps of over 5 eV, but those between two metals on one substrate didn't: they were 0.44 eV off against 0.38, though 70% of those measured at 0.2 eV or more had the right sign. The works were compared with those of 62 pairs, mostly from liquid drops on ceramics or glass and then raised by 28% (the median by which the solid metals' calculated surface energies exceed their liquids' measured surface tensions), and were 0.76 J/m² too high on average, most of all on nitrides, SiC and diamond, and their differences were worse than predicting none (1.04 against 0.54 J/m²). The dipole is unchecked. Where two metals' barriers were calculated to differ by 0.65 eV or more, the measured difference was typically a third of that, so a ranking of metals is the calculation's, and may not hold in real contacts. The 25 electron barriers that were calculated at 0.6 eV or less, with 1.5 eV or more for holes, were 0.5 eV too low on average. About a fifth of the library was added after this comparison: most of its magnets, ordered alloys and semimetals, every crystal of over 24 atoms, and those with Pr, Nd or a noble gas. Eleven electron barriers with those metals, seven of them Cr's, were then 0.77 eV off, or 0.43 without Cr on BN, which was 2.2 eV too low. Three more were stopped unfinished.", "properties": {"electron barrier": {"bar": "missed, with an error in a change of substrate of 0.63 eV, against a bar of 0.40 and 1.31 for predicting no change", "least_change_taken_as_resolved": "0.65 eV"}, "hole barrier": {"bar": "missed, with an error in a change of substrate of 0.80 eV, against a bar of 0.40 and 1.71 for predicting no change", "least_change_taken_as_resolved": "0.8 eV"}}, "failed": {"a barrier's change between two metals on one substrate": "an error of 0.44 eV, against a bar of 0.40 and 0.38 for predicting no change", "work of separation": "an error in a change of 1.04 J/m², against a bar of 0.45 and 0.54 for predicting no change"}}, "known_limit": "Against measurements of liquid metals on crystals with a gap, this method's works of separation did worse than predicting no change. They are those of ideal, clean faces, and can be many times the measured ones, above all on diamond, SiC and nitrides.", "warnings": ["Nothing tests how far the two crystals would react in time, or whether this interface could be grown. Other faces, endings or oxygen contents can give very different values."], "substrate": {"formula": "ScPO4", "space_group": "I4_1/amd", "lattice_lengths_A": [6.562, 6.562, 5.797], "face": "(110)", "cells_in_the_ending": 1, "outer_planes_before_relaxing": "O₂, ScP at 0.8 Å, O₂ at 1.7 Å, O₂ at 2.3 Å", "on_the_relaxed_bare_face": "each element's outermost atom lies at a depth of 0.0 Å for O, 0.8 Å for P and 1.0 Å for Sc", "hse06_gap_eV": 6.71, "r2scan_rvv10_gap_without_spin_orbit_coupling_eV": 5.22, "spin_orbit_coupling_included": false, "bare_ionisation_energy_eV": 9.3, "bare_electron_affinity_eV": 2.59}, "film": {"formula": "TaB", "space_group": "Cmcm", "lattice_lengths_A": [3.273, 8.664, 3.15], "face": "(010)", "cells_in_the_ending": 1, "outer_planes_before_relaxing": "Ta, B at 0.7 Å, B at 1.8 Å, Ta at 2.5 Å", "on_the_relaxed_bare_face": "each element's outermost atom lies at a depth of 0.0 Å for Ta and 0.8 Å for B", "note": "The lattice lengths are the unstrained crystal's, and the bare levels the strained film's.", "bare_work_function_eV": 4.47}, "fit": "8 cells of TaB(010) on 3 of ScPO₄(110), with [101] along [1-10], in 80.7 Å² and 240 atoms; the film is strained by +2.7% and −4.8% in the plane and +0.9% along its normal", "values": {"electron_barrier_eV": 1.52, "hole_barrier_eV": 5.19, "work_of_separation_J_per_m2": 1.76, "shortest_distance_across_A": 2.08, "interface_dipole_eV": 0.35}, "standard_errors": {}, "definitions": {"electron_barrier_eV": "The substrate's conduction edge less the Fermi level.", "hole_barrier_eV": "The Fermi level less the substrate's valence edge.", "work_of_separation_J_per_m2": "The energy to part the interface into two relaxed slabs, with the film still strained.", "shortest_distance_across_A": "The shortest distance between an atom of the substrate and one of the film.", "interface_dipole_eV": "How far joining raises the film's levels against the substrate's, from where a common vacuum level puts them."}, "search": ["the learned potential PET-MAD, with D3's dispersion, relaxed 32 placings of 2 pairs of endings, and has a work of separation of 1.75 J/m² for this one", "ScPO₄ ends, before relaxing and in one cell of its face, in O₂, ScP at 0.8 Å, O₂ at 1.7 Å, O₂ at 2.3 Å", "TaB ends, before relaxing and in one cell of its face, in Ta, B at 0.7 Å, B at 1.8 Å, Ta at 2.5 Å"], "other_endings": ["in the same DFT with TaB ending in B, Ta at 0.7 Å, Ta at 2.5 Å, which ranks 1.16 J/m² behind: electron barrier 1.83 eV, hole barrier 4.88 eV, dipole +0.50 eV and work of separation 0.51 J/m², with a bare work function of 4.92 eV for TaB and B–O nearest across (its joined cell's furthest atom, of B, moved 0.36 Å)"], "bonding": "shortest distance across 2.08 Å (Ta–O, the film's atom first); contacts within 1.17 times their covalent radii and 0.7 Å of both atoms' shortest: Ta–O 11.2 per nm² at 2.08–2.54 Å, Ta–P 1.2 per nm² at 2.83 Å, Ta–Sc 1.2 per nm² at 2.92 Å", "structure": {"cell_A": [[-7.871, 4.917, 0.0], [-0.672, -9.834, 0.0], [0.0, 0.0, 44.8]], "symbols": "O O Sc P O O O O Sc P O O O O Sc P O O O O Sc P O O O O Sc P O O O O Sc P O O O O Sc P O O O O Sc P O O O O Sc P O O O O Sc P O O O O Sc P O O O O Sc P O O O O Sc P O O O O Sc P O O O O Sc P O O O O Sc P O O O O Sc P O O O O Sc P O O O O Sc P O O O O Sc P O O O O Sc P O O O O Sc P O O O O Sc P O O O O Sc P O O Ta B B Ta Ta B B Ta Ta B B Ta Ta B B Ta Ta B B Ta Ta B B Ta Ta B B Ta Ta B B Ta Ta B B Ta Ta B B Ta Ta B B Ta Ta B B Ta Ta B B Ta Ta B B Ta Ta B B Ta Ta B B Ta Ta B B Ta Ta B B Ta Ta B B Ta Ta B B Ta Ta B B Ta Ta B B Ta Ta B B Ta Ta B B Ta", "substrate_atoms": 144, "positions_from_the_learned_potential_A": [[-6.69, 1.14, 6.82], [-4.24, -1.15, 6.81], [-0.34, -4.92, 7.84], [-4.27, -2.46, 7.6], [-7.95, 2.19, 8.49], [-3.0, -2.18, 8.5], [-1.83, -4.56, 9.22], [-1.25, -0.35, 9.23], [-1.54, -2.46, 10.01], [-3.07, -4.92, 10.06], [-3.25, -3.65, 10.89], [-7.69, 3.64, 10.89], [-2.55, -1.27, 11.52], [-0.52, -3.65, 11.52], [-4.27, -2.46, 12.36], [-0.34, -4.92, 12.36], [-3.96, -0.38, 13.2], [-6.98, 0.38, 13.2], [-0.31, -2.08, 13.84], [-2.76, -2.84, 13.84], [-3.07, -4.92, 14.68], [-1.54, -2.46, 14.68], [-1.73, -1.19, 15.52], [-1.34, -3.73, 15.52], [-6.47, 1.19, 16.16], [-4.47, -1.19, 16.16], [-0.34, -4.92, 17.0], [-4.27, -2.46, 17.0], [-7.9, 2.08, 17.84], [-3.05, -2.08, 17.84], [-1.85, -4.54, 18.48], [-1.23, -0.38, 18.48], [-1.54, -2.46, 19.32], [-3.07, -4.92, 19.32], [-3.28, -3.66, 20.19], [-7.68, 3.66, 20.2], [-2.52, -1.28, 20.81], [-0.53, -3.64, 20.84], [-4.31, -2.46, 21.6], [-8.2, 0.02, 21.69], [-3.94, -0.43, 22.48], [-6.99, 0.44, 22.54], [-0.37, -2.08, 23.22], [-2.83, -2.9, 23.06], [-3.12, -4.92, 23.96], [-1.66, -2.48, 23.95], [-2.0, -1.29, 24.87], [-1.51, -3.75, 24.85], [-1.89, -8.69, 6.82], [-6.64, 3.77, 6.81], [-2.74, -0.0, 7.84], [-6.67, 2.46, 7.6], [-3.15, -7.65, 8.49], [-5.4, 2.74, 8.5], [-4.23, 0.35, 9.22], [-4.32, -5.27, 9.23], [-4.61, -7.37, 10.01], [-5.47, 0.0, 10.06], [-5.65, 1.27, 10.89], [-2.89, -6.19, 10.89], [-5.62, -6.19, 11.52], [-2.92, 1.27, 11.52], [-6.67, 2.46, 12.36], [-2.74, 0.0, 12.36], [-7.03, -5.3, 13.2], [-1.51, 0.38, 13.2], [-3.38, -7.0, 13.84], [-5.16, 2.08, 13.84], [-5.47, 0.0, 14.68], [-4.61, -7.38, 14.68], [-4.8, -6.11, 15.52], [-3.74, 1.19, 15.52], [-1.68, -8.64, 16.16], [-6.87, 3.73, 16.16], [-2.74, 0.0, 17.0], [-6.67, 2.46, 17.0], [-3.1, -7.76, 17.84], [-5.44, 2.84, 17.84], [-4.24, 0.38, 18.48], [-4.3, -5.3, 18.48], [-4.61, -7.38, 19.32], [-5.47, 0.0, 19.32], [-5.66, 1.26, 20.19], [-2.87, -6.18, 20.19], [-5.64, -6.17, 20.87], [-2.91, 1.26, 20.83], [-6.68, 2.46, 21.61], [-2.71, -0.02, 21.64], [-7.05, -5.33, 22.59], [-1.51, 0.37, 22.52], [-3.3, -6.95, 23.05], [-5.08, 2.03, 23.13], [-5.42, 0.05, 23.88], [-4.47, -7.46, 23.89], [-4.72, -6.21, 24.77], [-3.45, 1.12, 24.68], [-4.29, -3.78, 6.82], [-1.84, -6.06, 6.81], [-5.81, -4.92, 7.84], [-1.87, -7.38, 7.6], [-5.55, -2.73, 8.49], [-0.6, -7.1, 8.5], [-7.3, -4.56, 9.22], [-6.72, -0.35, 9.23], [-7.01, -2.46, 10.01], [-0.0, 0.0, 10.06], [-0.85, -8.56, 10.89], [-5.29, -1.27, 10.89], [-8.02, -1.27, 11.52], [-5.99, -3.65, 11.52], [-1.87, -7.38, 12.36], [-5.81, -4.92, 12.36], [-1.56, -5.3, 13.2], [-4.58, -4.54, 13.2], [-5.78, -2.08, 13.84], [-8.23, -2.84, 13.84], [-8.54, -4.92, 14.68], [-7.01, -2.46, 14.68], [-7.2, -1.19, 15.52], [-6.81, -3.73, 15.52], [-4.08, -3.73, 16.16], [-2.07, -6.11, 16.16], [-5.81, -4.92, 17.0], [-1.87, -7.38, 17.0], [-5.5, -2.84, 17.84], [-0.65, -7.0, 17.84], [-7.32, -4.54, 18.48], [-6.7, -0.38, 18.48], [-7.01, -2.46, 19.32], [-8.54, -4.92, 19.32], [-0.86, -8.57, 20.19], [-5.29, -1.27, 20.18], [-7.98, -1.26, 20.88], [-6.06, -3.63, 20.9], [-1.82, -7.37, 21.61], [-5.85, -4.91, 21.72], [-1.53, -5.29, 22.55], [-4.65, -4.52, 22.58], [-5.81, -1.98, 23.26], [-8.22, -2.86, 23.31], [-0.04, -0.06, 24.0], [-7.03, -2.35, 24.12], [-7.34, -1.04, 24.93], [-6.66, -3.54, 25.06], [-0.42, -2.43, 37.99], [-6.32, 1.25, 37.2], [-7.88, 0.95, 36.24], [-5.92, -0.28, 35.46], [-7.88, 0.95, 33.66], [-5.92, -0.28, 32.9], [-0.42, -2.43, 31.87], [-6.32, 1.26, 31.12], [-0.43, -2.43, 29.3], [-6.32, 1.26, 28.54], [-7.89, 0.96, 27.55], [-6.0, -0.29, 26.77], [-7.48, -0.59, 37.99], [-5.51, -1.82, 37.2], [-7.07, -2.12, 36.24], [-5.1, -3.35, 35.46], [-7.07, -2.12, 33.66], [-5.1, -3.35, 32.9], [-7.48, -0.58, 31.87], [-5.51, -1.81, 31.12], [-7.48, -0.58, 29.32], [-5.5, -1.81, 28.54], [-7.08, -2.13, 27.64], [-5.16, -3.36, 26.77], [-6.66, -3.66, 37.99], [-4.69, -4.89, 37.2], [-6.25, -5.2, 36.24], [-4.28, -6.43, 35.46], [-6.25, -5.19, 33.66], [-4.28, -6.42, 32.9], [-6.66, -3.66, 31.87], [-4.69, -4.89, 31.12], [-6.66, -3.66, 29.33], [-4.69, -4.87, 28.55], [-6.24, -5.2, 27.58], [-4.28, -6.38, 26.8], [-5.17, 3.1, 37.99], [-3.2, 1.87, 37.2], [-4.77, 1.56, 36.24], [-2.8, 0.34, 35.46], [-4.76, 1.57, 33.66], [-2.8, 0.34, 32.9], [-5.17, 3.1, 31.87], [-3.2, 1.87, 31.11], [-5.16, 3.09, 29.3], [-3.2, 1.86, 28.49], [-4.77, 1.55, 27.52], [-2.79, 0.31, 26.63], [-4.36, 0.03, 37.99], [-2.39, -1.2, 37.2], [-3.95, -1.51, 36.24], [-1.98, -2.74, 35.46], [-3.95, -1.51, 33.66], [-1.98, -2.74, 32.9], [-4.36, 0.03, 31.87], [-2.39, -1.2, 31.12], [-4.35, 0.03, 29.28], [-2.4, -1.18, 28.54], [-3.97, -1.5, 27.51], [-1.98, -2.71, 26.74], [-3.54, -3.05, 37.99], [-1.57, -4.28, 37.2], [-3.13, -4.58, 36.24], [-1.16, -5.81, 35.46], [-3.13, -4.58, 33.66], [-1.16, -5.81, 32.9], [-3.54, -3.04, 31.87], [-1.58, -4.27, 31.12], [-3.53, -3.03, 29.28], [-1.57, -4.29, 28.52], [-3.12, -4.56, 27.53], [-1.1, -5.82, 26.73], [-2.73, -6.12, 37.99], [-0.76, -7.35, 37.2], [-2.32, -7.65, 36.24], [-8.22, -3.97, 35.46], [-2.32, -7.65, 33.66], [-8.22, -3.97, 32.9], [-2.72, -6.12, 31.87], [-0.76, -7.35, 31.12], [-2.72, -6.12, 29.28], [-0.77, -7.36, 28.53], [-2.3, -7.67, 27.48], [-8.15, -4.02, 26.78], [-1.24, 0.64, 37.99], [-7.14, 4.33, 37.2], [-0.83, -0.89, 36.24], [-6.73, 2.79, 35.46], [-0.83, -0.89, 33.66], [-6.73, 2.8, 32.9], [-1.24, 0.64, 31.87], [-7.14, 4.33, 31.12], [-1.25, 0.65, 29.29], [-7.14, 4.33, 28.57], [-0.84, -0.88, 27.59], [-6.74, 2.82, 26.79]], "relaxed_positions_A": [[-6.69, 1.14, 6.82], [-4.24, -1.15, 6.81], [-0.34, -4.92, 7.84], [-4.27, -2.46, 7.6], [-7.95, 2.19, 8.49], [-3.0, -2.18, 8.5], [-1.83, -4.56, 9.22], [-1.25, -0.35, 9.23], [-1.54, -2.46, 10.01], [-3.07, -4.92, 10.06], [-3.25, -3.65, 10.89], [-7.69, 3.64, 10.89], [-2.55, -1.27, 11.52], [-0.52, -3.65, 11.52], [-4.27, -2.46, 12.36], [-0.34, -4.92, 12.36], [-3.96, -0.38, 13.2], [-6.98, 0.38, 13.2], [-0.31, -2.08, 13.84], [-2.76, -2.84, 13.84], [-3.07, -4.92, 14.68], [-1.54, -2.46, 14.68], [-1.73, -1.19, 15.52], [-1.34, -3.73, 15.52], [-6.47, 1.19, 16.16], [-4.47, -1.19, 16.16], [-0.34, -4.92, 17.0], [-4.27, -2.46, 17.0], [-7.9, 2.08, 17.84], [-3.05, -2.08, 17.84], [-1.85, -4.54, 18.48], [-1.23, -0.38, 18.48], [-1.54, -2.46, 19.32], [-3.07, -4.92, 19.32], [-3.28, -3.65, 20.16], [-7.67, 3.65, 20.17], [-2.52, -1.28, 20.76], [-0.54, -3.64, 20.8], [-4.31, -2.47, 21.63], [-8.21, 0.02, 21.65], [-3.95, -0.44, 22.43], [-7.0, 0.44, 22.49], [-0.35, -2.07, 23.16], [-2.79, -2.87, 23.03], [-3.12, -4.92, 24.01], [-1.62, -2.46, 23.91], [-1.92, -1.28, 24.86], [-1.44, -3.71, 24.83], [-1.89, -8.69, 6.82], [-6.64, 3.77, 6.81], [-2.74, -0.0, 7.84], [-6.67, 2.46, 7.6], [-3.15, -7.65, 8.49], [-5.4, 2.74, 8.5], [-4.23, 0.35, 9.22], [-4.32, -5.27, 9.23], [-4.61, -7.37, 10.01], [-5.47, 0.0, 10.06], [-5.65, 1.27, 10.89], [-2.89, -6.19, 10.89], [-5.62, -6.19, 11.52], [-2.92, 1.27, 11.52], [-6.67, 2.46, 12.36], [-2.74, 0.0, 12.36], [-7.03, -5.3, 13.2], [-1.51, 0.38, 13.2], [-3.38, -7.0, 13.84], [-5.16, 2.08, 13.84], [-5.47, 0.0, 14.68], [-4.61, -7.38, 14.68], [-4.8, -6.11, 15.52], [-3.74, 1.19, 15.52], [-1.68, -8.64, 16.16], [-6.87, 3.73, 16.16], [-2.74, 0.0, 17.0], [-6.67, 2.46, 17.0], [-3.1, -7.76, 17.84], [-5.44, 2.84, 17.84], [-4.24, 0.38, 18.48], [-4.3, -5.3, 18.48], [-4.61, -7.38, 19.32], [-5.47, 0.0, 19.32], [-5.66, 1.27, 20.16], [-2.87, -6.19, 20.16], [-5.62, -6.17, 20.82], [-2.93, 1.26, 20.78], [-6.67, 2.46, 21.64], [-2.72, -0.02, 21.61], [-7.03, -5.34, 22.54], [-1.52, 0.37, 22.47], [-3.32, -6.96, 23.04], [-5.07, 2.0, 23.07], [-5.44, 0.03, 23.89], [-4.48, -7.49, 23.87], [-4.79, -6.27, 24.78], [-3.45, 1.07, 24.65], [-4.29, -3.78, 6.82], [-1.84, -6.06, 6.81], [-5.81, -4.92, 7.84], [-1.87, -7.38, 7.6], [-5.55, -2.73, 8.49], [-0.6, -7.1, 8.5], [-7.3, -4.56, 9.22], [-6.72, -0.35, 9.23], [-7.01, -2.46, 10.01], [-0.0, 0.0, 10.06], [-0.85, -8.56, 10.89], [-5.29, -1.27, 10.89], [-8.02, -1.27, 11.52], [-5.99, -3.65, 11.52], [-1.87, -7.38, 12.36], [-5.81, -4.92, 12.36], [-1.56, -5.3, 13.2], [-4.58, -4.54, 13.2], [-5.78, -2.08, 13.84], [-8.23, -2.84, 13.84], [-8.54, -4.92, 14.68], [-7.01, -2.46, 14.68], [-7.2, -1.19, 15.52], [-6.81, -3.73, 15.52], [-4.08, -3.73, 16.16], [-2.07, -6.11, 16.16], [-5.81, -4.92, 17.0], [-1.87, -7.38, 17.0], [-5.5, -2.84, 17.84], [-0.65, -7.0, 17.84], [-7.32, -4.54, 18.48], [-6.7, -0.38, 18.48], [-7.01, -2.46, 19.32], [-8.54, -4.92, 19.32], [-0.86, -8.56, 20.16], [-5.28, -1.28, 20.16], [-7.99, -1.27, 20.83], [-6.05, -3.64, 20.85], [-1.83, -7.37, 21.64], [-5.83, -4.92, 21.68], [-1.55, -5.29, 22.5], [-4.63, -4.51, 22.53], [-5.85, -1.99, 23.23], [-8.25, -2.86, 23.27], [-0.03, -0.03, 23.98], [-7.06, -2.36, 24.1], [-7.42, -1.06, 24.91], [-6.7, -3.57, 25.01], [-0.28, -2.41, 37.99], [-6.19, 1.27, 37.19], [-7.75, 0.97, 36.24], [-5.78, -0.26, 35.46], [-7.75, 0.97, 33.65], [-5.78, -0.26, 32.9], [-0.28, -2.41, 31.87], [-6.18, 1.28, 31.11], [-0.29, -2.42, 29.29], [-6.19, 1.28, 28.52], [-7.79, 0.99, 27.52], [-5.88, -0.25, 26.76], [-7.34, -0.57, 37.99], [-5.37, -1.8, 37.19], [-6.93, -2.1, 36.24], [-4.96, -3.33, 35.46], [-6.93, -2.1, 33.65], [-4.96, -3.33, 32.9], [-7.34, -0.57, 31.87], [-5.37, -1.79, 31.11], [-7.35, -0.57, 29.29], [-5.36, -1.79, 28.52], [-6.96, -2.1, 27.57], [-5.02, -3.26, 26.71], [-6.52, -3.64, 37.99], [-4.55, -4.87, 37.19], [-6.12, -5.18, 36.24], [-4.15, -6.41, 35.46], [-6.11, -5.18, 33.65], [-4.15, -6.41, 32.9], [-6.52, -3.64, 31.87], [-4.55, -4.87, 31.12], [-6.52, -3.65, 29.28], [-4.54, -4.84, 28.48], [-6.07, -5.2, 27.51], [-4.07, -6.33, 26.73], [-5.04, 3.12, 37.99], [-3.07, 1.89, 37.19], [-4.63, 1.58, 36.24], [-2.66, 0.35, 35.46], [-4.63, 1.58, 33.65], [-2.66, 0.36, 32.9], [-5.03, 3.12, 31.87], [-3.06, 1.89, 31.12], [-5.02, 3.13, 29.28], [-3.06, 1.89, 28.44], [-4.59, 1.58, 27.48], [-2.62, 0.33, 26.57], [-4.22, 0.05, 37.99], [-2.25, -1.19, 37.19], [-3.81, -1.49, 36.24], [-1.84, -2.72, 35.46], [-3.81, -1.49, 33.65], [-1.84, -2.72, 32.9], [-4.22, 0.05, 31.87], [-2.25, -1.18, 31.12], [-4.2, 0.06, 29.27], [-2.26, -1.17, 28.51], [-3.82, -1.47, 27.51], [-1.88, -2.7, 26.71], [-3.4, -3.03, 37.99], [-1.43, -4.26, 37.19], [-3.0, -4.56, 36.24], [-1.03, -5.79, 35.46], [-2.99, -4.56, 33.65], [-1.03, -5.79, 32.9], [-3.4, -3.02, 31.87], [-1.44, -4.25, 31.12], [-3.39, -3.02, 29.28], [-1.44, -4.27, 28.48], [-2.98, -4.53, 27.54], [-1.04, -5.82, 26.65], [-2.59, -6.1, 37.99], [-0.62, -7.33, 37.19], [-2.18, -7.64, 36.24], [-8.08, -3.95, 35.46], [-2.18, -7.63, 33.65], [-8.08, -3.95, 32.9], [-2.59, -6.1, 31.87], [-0.62, -7.33, 31.12], [-2.58, -6.1, 29.28], [-0.64, -7.34, 28.49], [-2.17, -7.66, 27.48], [-8.04, -4.03, 26.76], [-1.1, 0.66, 37.99], [-7.0, 4.35, 37.19], [-0.69, -0.88, 36.24], [-6.59, 2.81, 35.46], [-0.69, -0.87, 33.65], [-6.59, 2.81, 32.9], [-1.1, 0.66, 31.87], [-7.0, 4.35, 31.11], [-1.12, 0.66, 29.28], [-7.01, 4.33, 28.52], [-0.71, -0.9, 27.55], [-6.58, 2.8, 26.77]], "largest_force_eV_per_A": 0.064}, "run_times": ["structure search with the learned potential PET-MAD and D3 (240 atoms): 730 s on 16 vCPUs (AMD EPYC).", "r²SCAN+rVV10 potentials and edges of a bulk crystal in our DFT code (12 atoms): 5 s on 16 vCPUs (AMD EPYC).", "HSE06 band edges of a bulk crystal in our DFT code (12 atoms): 14 s on 16 vCPUs (AMD EPYC).", "r²SCAN+rVV10 relaxation of a slab in our DFT code, 5 runs (96 to 240 atoms): 61 to 1,260 s each on 16 vCPUs (AMD EPYC, Intel Xeon).", "r²SCAN+rVV10 single point of a slab in our DFT code, 2 runs (240 atoms): 273 to 355 s each on 60 vCPUs (Intel Xeon).", "r²SCAN+rVV10 single point of a slab in our DFT code, 3 runs (96 to 144 atoms): 42 to 185 s each on 16 vCPUs (AMD EPYC)."]}